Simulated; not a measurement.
{"material": "amorphous Sb₁₂Si₉Se₇₉", "family": "chalcogenide glasses", "design": {"Ge": 0, "As": 0, "Sb": 12, "Si": 9, "Ga": 0, "chalcogens": {"Se": 100}}, "nominal_atomic_percent": {"Sb": 12, "Si": 9, "Se": 79.0}, "method": "One small cell of this glass. Two learned potentials were used, both NEPs fitted to r²SCAN-D3. The second is the first, fitted further with 1,739 structures of Sb with S, Se or Te. The second quenched this cell from the melt, at the density of its own larger glasses. The first's quench, which is also among the runs, only gave the glass's own record its density. r²SCAN-D3 in the DFT code relaxed the atoms without spin, with the volume held, and HSE06 was run on the result. A gap lies between a cell's highest filled and lowest empty levels at Γ. The gap without tail states leaves about four orbitals per hundred atoms out of each band. The formation energy is from the elements' crystals, with no correction. The quench is many orders of magnitude faster than any real melt's, and the glass has no hydrogen or pores, so a deposited film may be denser or lighter. This composition may crystallise or unmix when it is really melted. The potentials' structures are approximate, which can leave the gaps a little too narrow, and the second's haven't been compared with measurements. No glass with Sb and without Ge was compared with measurements.", "check_against_measurements": "None of these values has been checked against measurements.", "atoms_in_the_cell": {"Sb": 10, "Se": 64, "Si": 7}, "shows_crystalline_order": false, "formation_energy_ev_per_atom": -0.128, "r2scan_gap_ev": null, "r2scan_gap_without_tail_states_ev": 1.674, "hse06_gap_ev": null, "hse06_gap_without_tail_states_ev": 2.212, "relaxation": {"converged": true, "largest_force_left_ev_per_angstrom": 0.051}, "structure_from_the_learned_potential": {"cubic_cell_side_angstrom": 13.676, "positions_angstrom": {"Sb": [[5.976, 3.992, 3.372], [11.909, 5.529, 2.824], [6.716, 9.999, 7.813], [7.823, 7.857, 11.259], [5.013, 10.602, 3.882], [1.868, 2.056, 3.078], [0.902, 9.303, 11.332], [1.168, 13.106, 6.119], [11.121, 12.911, 4.602], [3.082, 12.084, 9.73]], "Se": [[11.939, 6.369, 8.137], [12.407, 1.785, 0.762], [11.317, 8.084, 2.764], [13.434, 1.632, 6.286], [7.413, 12.456, 7.374], [5.543, 12.238, 10.642], [5.6, 0.468, 4.95], [5.37, 8.422, 10.592], [2.006, 13.352, 11.726], [4.303, 12.239, 0.844], [2.396, 3.444, 11.03], [3.119, 0.728, 8.485], [8.586, 0.923, 0.967], [13.513, 12.038, 4.133], [2.29, 4.216, 4.47], [12.951, 13.179, 0.656], [9.872, 4.624, 1.475], [4.156, 8.175, 3.473], [8.362, 2.946, 3.833], [10.608, 10.939, 6.253], [8.981, 9.222, 9.152], [7.287, 6.872, 5.629], [2.128, 3.37, 0.843], [9.007, 4.294, 9.77], [8.357, 0.13, 12.456], [11.687, 12.325, 12.546], [13.202, 1.844, 9.985], [5.569, 4.203, 6.122], [3.834, 10.245, 13.354], [12.124, 8.482, 11.009], [7.554, 2.524, 9.201], [13.538, 12.226, 8.238], [1.925, 8.435, 4.184], [8.044, 12.66, 2.195], [3.904, 10.875, 6.296], [0.33, 5.362, 7.698], [7.944, 6.136, 8.886], [6.273, 3.947, 0.643], [10.534, 0.514, 11.716], [10.607, 4.8, 12.932], [9.946, 11.287, 9.887], [3.651, 7.157, 7.227], [0.824, 9.188, 7.676], [5.011, 1.408, 2.913], [11.27, 7.221, 6.058], [2.951, 11.788, 2.743], [10.58, 5.216, 5.059], [7.689, 9.204, 5.495], [0.564, 8.802, 0.193], [5.946, 2.651, 10.871], [7.166, 6.467, 3.367], [10.059, 11.581, 2.576], [10.462, 8.378, 0.581], [4.307, 3.948, 9.789], [3.706, 6.386, 13.381], [5.945, 6.224, 0.386], [12.81, 2.248, 3.046], [12.84, 5.509, 13.148], [10.349, 0.712, 7.921], [3.476, 3.229, 6.265], [7.853, 1.203, 5.278], [7.599, 10.048, 12.872], [2.487, 5.562, 1.556], [1.951, 7.015, 10.589]], "Si": [[9.623, 12.205, 7.842], [5.592, 10.3, 11.878], [12.633, 0.615, 8.157], [2.637, 8.975, 6.278], [12.358, 7.762, 13.16], [1.776, 1.369, 10.22], [1.641, 7.16, 8.347]]}}, "structure_relaxed_by_dft": {"cubic_cell_side_angstrom": 13.676, "positions_angstrom": {"Sb": [[6.087, 4.127, 3.178], [11.923, 5.174, 3.227], [6.671, 9.81, 7.602], [7.586, 7.84, 11.024], [4.89, 10.838, 3.866], [1.496, 2.057, 3.259], [0.05, 9.497, 11.16], [1.073, 13.286, 6.077], [11.098, 12.954, 4.576], [3.318, 12.322, 9.978]], "Se": [[12.268, 5.619, 8.413], [13.665, 0.78, 0.616], [11.764, 7.839, 3.143], [13.123, 1.665, 6.251], [7.333, 12.351, 7.464], [5.726, 12.557, 10.999], [5.567, 0.552, 4.943], [5.182, 8.677, 10.572], [1.779, 13.474, 11.696], [4.223, 12.426, 0.747], [2.477, 3.483, 11.369], [3.282, 0.94, 8.657], [8.793, 1.009, 0.859], [13.474, 11.945, 4.261], [1.522, 4.327, 4.54], [13.492, 12.17, 0.83], [9.969, 4.731, 1.6], [4.233, 8.31, 3.495], [8.341, 2.732, 3.643], [10.746, 11.083, 6.381], [8.93, 9.075, 8.96], [7.953, 7.036, 5.057], [2.421, 3.088, 1.057], [8.439, 4.773, 8.426], [8.931, 0.145, 12.354], [11.788, 11.514, 12.849], [13.267, 2.195, 9.878], [5.149, 4.708, 5.665], [3.775, 10.408, 13.198], [11.523, 8.049, 11.325], [7.043, 2.882, 8.663], [13.643, 12.423, 8.322], [1.925, 8.474, 4.002], [8.201, 12.839, 2.193], [3.636, 10.974, 6.207], [0.839, 5.273, 7.796], [6.862, 6.497, 8.531], [6.411, 3.845, 0.464], [11.214, 13.533, 11.866], [11.25, 4.272, 13.317], [9.817, 11.085, 9.902], [3.63, 7.436, 7.309], [0.493, 9.066, 7.368], [4.989, 1.616, 2.979], [11.251, 6.57, 6.555], [2.91, 11.98, 2.627], [10.344, 4.763, 5.293], [7.695, 9.38, 5.247], [0.491, 8.963, 0.013], [6.094, 3.219, 10.754], [7.231, 6.681, 2.875], [10.14, 11.596, 2.57], [10.605, 8.213, 1.144], [4.154, 4.423, 10.054], [3.643, 6.249, 13.533], [6.014, 6.07, 0.039], [12.64, 1.872, 2.486], [13.162, 5.558, 0.062], [10.242, 0.718, 8.372], [3.302, 3.37, 5.844], [7.775, 1.511, 5.502], [7.662, 9.939, 12.831], [2.962, 5.291, 1.882], [1.712, 7.519, 10.644]], "Si": [[9.6, 12.229, 7.926], [5.684, 10.468, 11.939], [12.57, 0.729, 8.252], [2.436, 8.988, 6.151], [12.303, 7.671, 13.419], [1.787, 1.572, 10.269], [1.607, 7.333, 8.401]]}}, "notes_on_the_results": {"why_null": "Values of r2scan_gap_ev and hse06_gap_ev that aren't known to be sound are left out."}, "run_times": ["the first learned potential's quench at 0.5 K/ps in LAMMPS, 4 melts to a run, 4 runs (400 atoms): 4,463 to 4,490 s each on 4 vCPUs (AMD EPYC).", "the second learned potential's quench at 0.5 K/ps in LAMMPS, 16 melts to a run: 6,368 s on 16 vCPUs (AMD EPYC).", "the second learned potential's quench of small cells in LAMMPS, 6 cells to a run: 133 s on 8 vCPUs (AMD EPYC).", "r²SCAN-D3 relaxation of the atoms in the DFT code, 6 cells to a run: 327 s on 16 vCPUs (AMD EPYC).", "HSE06 single point, 6 cells to a run: 608 s on 16 vCPUs (Intel Xeon).", "r²SCAN-D3 single point, 6 cells to a run: 48 s on 16 vCPUs (AMD EPYC)."]}